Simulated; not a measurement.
{"formula": "AuZr4S8", "space_group": "F-43m", "property": "Bader charges", "method": {"name": "r²SCAN, with Bader's analysis of the density", "program": "our DFT code", "known_error": "In our tests on over 100 crystals, our DFT code's and VASP's mean charges of an element differed by 0.01 e in the median, and by about 0.3 e at most, in perchlorates, where our DFT code's match a calculation with all the electrons."}, "notes": ["A Bader charge is not an oxidation state: in a salt it's usually smaller, and in an alloy it also counts how the atoms share the space.", "Our own script averages the atoms' charges, and gives any maximum of the density on a bond between two like atoms of a non-metal or metalloid to those atoms.", "Electrons between the atoms, as in an electride, count as an atom's unless the density has a maximum there.", "The values leave out spin–orbit coupling."], "structure": {"cell": {"a": 10.595}, "sites": [["Au", "4a", 0, 0, 0], ["Zr", "16e", 0.3778, 0.3778, 0.3778], ["S", "16e", 0.1331, 0.1331, 0.1331], ["S", "16e", 0.6198, 0.6198, 0.6198]], "relaxed_in": "r²SCAN", "starting_structure": "a guess, made by putting other elements into another crystal's structure, and relaxing or resizing it with learned potentials"}, "values": {"mean_charges_e": {"Au": 0.3, "Zr": 2.14, "S": -1.11}, "mean_basin_volumes_Å3": {"Au": 24.8, "Zr": 12.7, "S": 27.7}}, "ground_state": {"method": "r²SCAN", "program": "our DFT code", "energy_above_hull_meV_per_atom": 70, "magnetic_order": "none"}, "notes_on_the_results": {"notes": ["The remaining notes are on the crystal's structure and ground state.", "The ground state's Fermi level lies about 0.6 eV above a gap of about 0.6 eV, with 1 electron between them for every 13 atoms."]}, "run_times": {"this_property": ["Our DFT code, r²SCAN single point with Bader charges (13 atoms, 7×7×7 k-mesh): 23 s on 4 vCPUs (AMD EPYC)."]}}